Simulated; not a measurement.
{"material": "Fm-3m PaN(111) on Fm-3m MgO(100)", "family": "metals on semiconductors and insulators", "design": {"substrate": "MgO", "film": "PaN", "fit": 1}, "method": "One abrupt interface between two stoichiometric slabs in vacuum, at 0 K, with the film strained to the substrate. Indices are on the axes of each space group's standard setting. Each crystal was relaxed beforehand in r²SCAN+rVV10 in VASP. The learned potential PET-MAD ranked its faces and endings, and with D3 chose the arrangement, and but for magnetic metals and some other magnets set the film's thinning and inner displacements and each slab's far face, which DFT holds as they are. r²SCAN+rVV10 in our DFT code (PAW, 480 eV, dipole correction) relaxed up to 6 Å on each side of the interface, and the same atoms of each slab alone, for up to three pairs of endings. The values are those of the pair with the highest work of separation less the cost of its two cuts, which is the potential's less what the bare slabs gain in DFT. Band edges are those of the unstrained bulk crystals in HSE06, plus any spin–orbit shift from r²SCAN in VASP, lined up by the atoms' potentials in each slab's middle, and followed to the interface along any field there.", "check_against_measurements": {"summary": "The barriers were compared with published measurements on 249 pairs, whatever face was measured and with a pair's two barriers related by its measured gap, and were 0.45 eV off for electrons and 0.53 for holes (root mean square), with the largest misses on wide gaps. Their differences between two substrates under one metal beat predicting none, though for electrons only narrowly without the gaps of over 5 eV, but those between two metals on one substrate didn't: they were 0.44 eV off against 0.38, though 70% of those measured at 0.2 eV or more had the right sign. The works were compared with those of 62 pairs, mostly from liquid drops on ceramics or glass and then raised by 28% (the median by which the solid metals' calculated surface energies exceed their liquids' measured surface tensions), and were 0.76 J/m² too high on average, most of all on nitrides, SiC and diamond, and their differences were worse than predicting none (1.04 against 0.54 J/m²). The dipole is unchecked. Where two metals' barriers were calculated to differ by 0.65 eV or more, the measured difference was typically a third of that, so a ranking of metals is the calculation's, and may not hold in real contacts. The 25 electron barriers that were calculated at 0.6 eV or less, with 1.5 eV or more for holes, were 0.5 eV too low on average. About a fifth of the library was added after this comparison: most of its magnets, ordered alloys and semimetals, every crystal of over 24 atoms, and those with Pr, Nd or a noble gas. Eleven electron barriers with those metals, seven of them Cr's, were then 0.77 eV off, or 0.43 without Cr on BN, which was 2.2 eV too low. Three more were stopped unfinished.", "properties": {"electron barrier": {"bar": "missed, with an error in a change of substrate of 0.63 eV, against a bar of 0.40 and 1.31 for predicting no change", "least_change_taken_as_resolved": "0.65 eV"}, "hole barrier": {"bar": "missed, with an error in a change of substrate of 0.80 eV, against a bar of 0.40 and 1.71 for predicting no change", "least_change_taken_as_resolved": "0.8 eV"}}, "failed": {"a barrier's change between two metals on one substrate": "an error of 0.44 eV, against a bar of 0.40 and 0.38 for predicting no change", "work of separation": "an error in a change of 1.04 J/m², against a bar of 0.45 and 0.54 for predicting no change"}}, "known_limit": "Against measurements of liquid metals on crystals with a gap, this method's works of separation did worse than predicting no change. They are those of ideal, clean faces, and can be many times the measured ones, above all on diamond, SiC and nitrides. Our DFT code often warns that a k-mesh, which is shifted off Γ, lacks the crystal's symmetry. For 107 bulk crystals with that warning, the HSE06 gaps were within 0.1 eV of VASP's. Its effect on the slabs is untested.", "warnings": ["Nothing tests how far the two crystals would react in time, or whether this interface could be grown. Other faces, endings or oxygen contents can give very different values."], "caution": "Some of these results are doubtful; see the notes after them.", "substrate": {"formula": "MgO", "space_group": "Fm-3m", "lattice_lengths_A": [4.185, 4.185, 4.185], "face": "(100)", "cells_in_the_ending": 1, "outer_planes_before_relaxing": "MgO, MgO at 2.1 Å", "on_the_relaxed_bare_face": "each element's outermost atom lies at a depth of 0.0 Å for O and 0.0 Å for Mg", "hse06_gap_eV": 6.69, "r2scan_rvv10_gap_without_spin_orbit_coupling_eV": 5.78, "spin_orbit_coupling_included": false, "bare_ionisation_energy_eV": 6.3, "bare_electron_affinity_eV": -0.39}, "film": {"formula": "PaN", "space_group": "Fm-3m", "lattice_lengths_A": [4.935, 4.935, 4.935], "face": "(111)", "cells_in_the_ending": 1, "outer_planes_before_relaxing": "Pa, N at 1.4 Å, Pa at 2.8 Å", "on_the_relaxed_bare_face": "each element's outermost atom lies at a depth of 0.0 Å for Pa and 1.3 Å for N", "note": "The lattice lengths are the unstrained crystal's, and the bare levels the strained film's.", "bare_work_function_eV": 3.25}, "fit": "5 cells of PaN(111) on 6 of MgO(100), with [1-21] along [011], in 52.5 Å² and 158 atoms; the film is strained by +1.8% and −2.1% in the plane and +0.2% along its normal", "values": {"electron_barrier_eV": 1.72, "hole_barrier_eV": 4.97, "work_of_separation_J_per_m2": 1.15, "shortest_distance_across_A": 2.62, "interface_dipole_eV": 1.93}, "standard_errors": {}, "definitions": {"electron_barrier_eV": "The substrate's conduction edge less the Fermi level.", "hole_barrier_eV": "The Fermi level less the substrate's valence edge.", "work_of_separation_J_per_m2": "The energy to part the interface into two relaxed slabs, with the film still strained.", "shortest_distance_across_A": "The shortest distance between an atom of the substrate and one of the film.", "interface_dipole_eV": "How far joining raises the film's levels against the substrate's, from where a common vacuum level puts them."}, "search": ["the learned potential PET-MAD, with D3's dispersion, relaxed 32 placings of 2 pairs of endings, and has a work of separation of 1.28 J/m² for this one", "MgO ends, before relaxing and in one cell of its face, in MgO, MgO at 2.1 Å", "PaN ends, before relaxing and in one cell of its face, in Pa, N at 1.4 Å, Pa at 2.8 Å"], "other_endings": ["in the same DFT with PaN ending in N, Pa at 1.4 Å, N at 2.8 Å, which ranks 0.12 J/m² behind: electron barrier 3.85 eV, hole barrier 2.84 eV, dipole +1.09 eV and work of separation 0.84 J/m², with a bare work function of 4.55 eV for PaN and N–Mg nearest across (its joined cell's furthest atom, of N, moved 0.60 Å)"], "bonding": "shortest distance across 2.62 Å (Pa–O, the film's atom first); contacts within 1.17 times their covalent radii and 0.7 Å of both atoms' shortest: Pa–O 9.5 per nm² at 2.62–2.98 Å, Pa–Mg 15.2 per nm² at 3.17–3.27 Å", "structure": {"cell_A": [[-5.918, 0.0, 0.0], [-2.959, -8.877, 0.0], [0.0, 0.0, 46.08]], "symbols": "Mg O Mg O Mg O Mg O Mg O Mg O Mg O Mg O Mg O Mg O Mg O Mg O Mg O Mg O Mg O Mg O Mg O Mg O Mg O Mg O Mg O Mg O Mg O Mg O Mg O Mg O Mg O Mg O Mg O Mg O Mg O Mg O Mg O Mg O Mg O Mg O Mg O Mg O Mg O Mg O Mg O Mg O Mg O Mg O Mg O Mg O Mg O Mg O Mg O Mg O Mg O Mg O Mg O Mg O N Pa N Pa N Pa N Pa N Pa N Pa N Pa N Pa N Pa N Pa N Pa N Pa N Pa N Pa N Pa N Pa N Pa N Pa N Pa N Pa N Pa N Pa N Pa N Pa N Pa", "substrate_atoms": 108, "positions_from_the_learned_potential_A": [[-5.92, -5.92, 7.04], [-4.44, -4.44, 7.02], [-4.44, -4.44, 9.12], [-5.92, -5.92, 9.14], [-2.96, -2.96, 11.22], [-4.44, -4.44, 11.24], [-4.44, -4.44, 13.32], [-5.92, -2.96, 13.32], [-5.92, -5.92, 15.41], [-4.44, -4.44, 15.41], [-4.44, -4.44, 17.5], [-2.96, -5.92, 17.5], [-5.92, -5.92, 19.6], [-4.44, -4.44, 19.6], [-4.44, -4.45, 21.69], [-5.94, -5.92, 21.69], [-5.91, -5.91, 23.81], [-4.44, -4.46, 23.73], [-5.92, -2.96, 7.04], [-4.44, -1.48, 7.02], [-4.44, -1.48, 9.12], [-5.92, -2.96, 9.14], [-2.96, -0.0, 11.22], [-4.44, -1.48, 11.24], [-4.44, -1.48, 13.32], [-5.92, -0.0, 13.32], [-5.92, -2.96, 15.41], [-4.44, -1.48, 15.41], [-4.44, -1.48, 17.5], [-2.96, -2.96, 17.5], [-5.92, -2.96, 19.6], [-4.44, -1.48, 19.59], [-4.44, -1.49, 21.69], [-5.92, -2.96, 21.68], [-5.92, -2.96, 23.8], [-4.44, -1.54, 23.83], [-2.96, -5.92, 7.04], [-1.48, -4.44, 7.02], [-1.48, -4.44, 9.12], [-2.96, -5.92, 9.14], [-5.92, -2.96, 11.22], [-1.48, -4.44, 11.24], [-1.48, -4.44, 13.32], [-2.96, -2.96, 13.32], [-2.96, -5.92, 15.41], [-1.48, -4.44, 15.41], [-1.48, -4.44, 17.5], [-5.92, -5.92, 17.5], [-2.96, -5.92, 19.6], [-7.4, -4.44, 19.59], [-1.48, -4.43, 21.68], [-2.93, -5.92, 21.69], [-2.96, -5.91, 23.83], [-1.48, -4.38, 23.85], [-2.96, -2.96, 7.04], [-1.48, -1.48, 7.02], [-1.48, -1.48, 9.12], [-2.96, -2.96, 9.14], [-0.0, -0.0, 11.22], [-1.48, -1.48, 11.24], [-1.48, -1.48, 13.32], [-2.96, -0.0, 13.32], [-2.96, -2.96, 15.41], [-1.48, -1.48, 15.41], [-1.48, -1.48, 17.5], [-5.92, -2.96, 17.5], [-2.96, -2.96, 19.6], [-1.48, -1.47, 19.59], [-1.48, -1.47, 21.69], [-2.95, -2.96, 21.68], [-2.95, -2.96, 23.8], [-1.48, -1.44, 23.73], [-2.96, -0.0, 7.04], [-4.44, -7.4, 7.02], [-4.44, -7.4, 9.12], [-2.96, -0.0, 9.14], [-2.96, -5.92, 11.22], [-4.44, -7.4, 11.24], [-4.44, -7.4, 13.32], [-5.92, -5.92, 13.32], [-5.92, -8.88, 15.41], [-4.44, -7.4, 15.41], [-4.44, -7.4, 17.5], [-0.0, -0.0, 17.5], [-5.92, -8.88, 19.6], [-4.44, -7.4, 19.6], [-4.43, -7.4, 21.71], [-5.94, -8.87, 21.69], [-2.95, -0.01, 23.82], [-4.43, -7.4, 23.75], [-0.0, -0.0, 7.04], [-7.4, -7.4, 7.02], [-7.4, -7.4, 9.12], [-0.0, -0.0, 9.14], [-5.92, -5.92, 11.22], [-7.4, -7.4, 11.24], [-7.4, -7.4, 13.32], [-2.96, -5.92, 13.32], [0.0, 0.0, 15.41], [-7.4, -7.4, 15.41], [-7.4, -7.4, 17.5], [-5.92, -8.88, 17.5], [-8.87, -8.88, 19.6], [-7.4, -7.4, 19.59], [-7.4, -7.4, 21.68], [-8.85, -8.87, 21.69], [-5.92, -0.01, 23.83], [-7.38, -7.4, 23.92], [-4.29, -5.7, 39.06], [-6.28, -5.7, 38.19], [-5.28, -7.47, 36.54], [-4.3, -5.7, 35.2], [-6.31, -5.7, 33.75], [-5.32, -7.48, 32.32], [-4.36, -5.69, 30.94], [-6.34, -5.71, 29.45], [-5.34, -7.49, 28.0], [-4.47, -5.59, 26.71], [-7.25, -7.48, 39.06], [-3.32, -7.47, 38.19], [-5.28, -0.37, 36.54], [-7.26, -7.48, 35.2], [-3.35, -7.48, 33.75], [-5.32, -0.37, 32.32], [-7.33, -7.47, 30.9], [-3.4, -7.48, 29.46], [-5.41, -0.32, 28.08], [-7.32, -7.43, 26.56], [-4.29, -2.15, 39.06], [-6.28, -2.15, 38.19], [-5.28, -3.92, 36.54], [-4.3, -2.15, 35.2], [-6.31, -2.15, 33.75], [-5.32, -3.92, 32.32], [-4.36, -2.14, 30.91], [-6.35, -2.17, 29.45], [-5.38, -3.84, 28.03], [-4.41, -1.89, 26.56], [-1.33, -0.37, 39.06], [-3.32, -0.37, 38.19], [-2.33, -2.15, 36.54], [-1.35, -0.38, 35.2], [-3.35, -0.37, 33.75], [-2.36, -2.15, 32.32], [-1.4, -0.38, 30.93], [-3.38, -0.36, 29.45], [-2.42, -2.22, 28.05], [-1.51, -0.52, 26.68], [-1.33, -3.92, 39.06], [-3.32, -3.92, 38.19], [-2.33, -5.7, 36.54], [-1.35, -3.93, 35.2], [-3.35, -3.92, 33.75], [-2.36, -5.7, 32.32], [-1.41, -3.93, 30.91], [-3.39, -3.91, 29.44], [-2.45, -5.74, 28.1], [-1.44, -4.11, 26.58]], "relaxed_positions_A": [[-5.92, -5.92, 7.04], [-4.44, -4.44, 7.02], [-4.44, -4.44, 9.12], [-5.92, -5.92, 9.14], [-2.96, -2.96, 11.22], [-4.44, -4.44, 11.24], [-4.44, -4.44, 13.32], [-5.92, -2.96, 13.32], [-5.92, -5.92, 15.41], [-4.44, -4.44, 15.41], [-4.44, -4.44, 17.5], [-2.96, -5.92, 17.5], [-5.92, -5.92, 19.6], [-4.44, -4.44, 19.61], [-4.44, -4.45, 21.72], [-5.94, -5.92, 21.71], [-5.93, -5.93, 23.8], [-4.44, -4.51, 23.8], [-5.92, -2.96, 7.04], [-4.44, -1.48, 7.02], [-4.44, -1.48, 9.12], [-5.92, -2.96, 9.14], [-2.96, -0.0, 11.22], [-4.44, -1.48, 11.24], [-4.44, -1.48, 13.32], [-5.92, 0.0, 13.32], [-5.92, -2.96, 15.41], [-4.44, -1.48, 15.41], [-4.44, -1.48, 17.5], [-2.96, -2.96, 17.5], [-5.92, -2.96, 19.61], [-4.44, -1.48, 19.61], [-4.44, -1.49, 21.71], [-5.92, -2.96, 21.71], [-5.91, -2.96, 23.81], [-4.43, -1.54, 23.87], [-2.96, -5.92, 7.04], [-1.48, -4.44, 7.02], [-1.48, -4.44, 9.12], [-2.96, -5.92, 9.14], [-5.92, -2.96, 11.22], [-1.48, -4.44, 11.24], [-1.48, -4.44, 13.32], [-2.96, -2.96, 13.32], [-2.96, -5.92, 15.41], [-1.48, -4.44, 15.41], [-1.48, -4.44, 17.5], [-5.92, -5.92, 17.5], [-2.96, -5.92, 19.6], [-7.4, -4.44, 19.61], [-1.48, -4.43, 21.7], [-2.94, -5.92, 21.71], [-2.95, -5.92, 23.81], [-1.48, -4.38, 23.87], [-2.96, -2.96, 7.04], [-1.48, -1.48, 7.02], [-1.48, -1.48, 9.12], [-2.96, -2.96, 9.14], [-0.0, -0.0, 11.22], [-1.48, -1.48, 11.24], [-1.48, -1.48, 13.32], [-2.96, 0.0, 13.32], [-2.96, -2.96, 15.41], [-1.48, -1.48, 15.41], [-1.48, -1.48, 17.5], [-5.92, -2.96, 17.5], [-2.96, -2.96, 19.61], [-1.48, -1.48, 19.61], [-1.48, -1.47, 21.72], [-2.96, -2.96, 21.71], [-2.95, -2.96, 23.81], [-1.48, -1.42, 23.8], [-2.96, -0.0, 7.04], [-4.44, -7.4, 7.02], [-4.44, -7.4, 9.12], [-2.96, -0.0, 9.14], [-2.96, -5.92, 11.22], [-4.44, -7.4, 11.24], [-4.44, -7.4, 13.32], [-5.92, -5.92, 13.32], [-5.92, -8.88, 15.41], [-4.44, -7.4, 15.41], [-4.44, -7.4, 17.5], [0.0, 0.0, 17.5], [-5.92, -8.88, 19.6], [-4.44, -7.4, 19.61], [-4.44, -7.4, 21.72], [-5.94, -8.88, 21.71], [-2.97, 0.0, 23.8], [-4.44, -7.4, 23.78], [-0.0, -0.0, 7.04], [-7.4, -7.4, 7.02], [-7.4, -7.4, 9.12], [-0.0, -0.0, 9.14], [-5.92, -5.92, 11.22], [-7.4, -7.4, 11.24], [-7.4, -7.4, 13.32], [-2.96, -5.92, 13.32], [0.0, 0.0, 15.41], [-7.4, -7.4, 15.41], [-7.4, -7.4, 17.5], [-5.92, -8.88, 17.5], [-8.87, -8.88, 19.6], [-7.4, -7.4, 19.6], [-7.4, -7.4, 21.69], [-8.86, -8.88, 21.71], [-5.91, -0.0, 23.81], [-7.4, -7.4, 23.89], [-4.36, -5.65, 38.98], [-6.34, -5.65, 38.1], [-5.35, -7.42, 36.46], [-4.37, -5.65, 35.12], [-6.37, -5.65, 33.67], [-5.38, -7.43, 32.24], [-4.42, -5.65, 30.81], [-6.4, -5.66, 29.39], [-5.4, -7.42, 27.94], [-4.47, -5.54, 26.59], [-7.31, -7.43, 38.98], [-3.38, -7.43, 38.1], [-5.35, -0.32, 36.46], [-7.33, -7.43, 35.12], [-3.41, -7.43, 33.67], [-5.38, -0.32, 32.24], [-7.37, -7.42, 30.8], [-3.45, -7.42, 29.37], [-5.47, -0.3, 27.96], [-7.38, -7.42, 26.51], [-4.36, -2.1, 38.98], [-6.34, -2.1, 38.1], [-5.35, -3.87, 36.46], [-4.37, -2.1, 35.12], [-6.37, -2.1, 33.67], [-5.38, -3.88, 32.24], [-4.41, -2.09, 30.81], [-6.4, -2.11, 29.38], [-5.42, -3.82, 27.96], [-4.41, -1.95, 26.53], [-1.4, -0.32, 38.98], [-3.38, -0.32, 38.1], [-2.39, -2.1, 36.46], [-1.41, -0.33, 35.12], [-3.41, -0.32, 33.67], [-2.42, -2.1, 32.24], [-1.46, -0.32, 30.81], [-3.44, -0.31, 29.39], [-2.46, -2.15, 27.96], [-1.52, -0.4, 26.6], [-1.4, -3.88, 38.98], [-3.38, -3.87, 38.1], [-2.39, -5.65, 36.46], [-1.41, -3.88, 35.12], [-3.41, -3.88, 33.67], [-2.42, -5.65, 32.24], [-1.45, -3.88, 30.81], [-3.44, -3.86, 29.38], [-2.51, -5.67, 27.96], [-1.46, -4.0, 26.52]], "largest_force_eV_per_A": 0.076}, "notes_on_the_results": {"warnings": ["The slab of MgO carries a field, by which its levels are put 0.27 eV lower at the interface than in its middle. The values are less sure for that."]}, "run_times": ["structure search with the learned potential PET-MAD and D3 (158 atoms): 199 s on 16 vCPUs (AMD EPYC).", "r²SCAN+rVV10 potentials and edges of a bulk crystal in our DFT code (2 atoms): 6 s on 16 vCPUs (Intel Xeon).", "HSE06 band edges of a bulk crystal in our DFT code (2 atoms): 4 s on 16 vCPUs (AMD EPYC).", "r²SCAN+rVV10 relaxation of a slab in our DFT code, 7 runs (50 to 158 atoms): 286 to 5,071 s each on 16 vCPUs (AMD EPYC, Intel Xeon).", "r²SCAN+rVV10 single point of a slab in our DFT code, 4 runs (50 to 158 atoms): 207 to 5,312 s each on 16 vCPUs (AMD EPYC).", "r²SCAN+rVV10 relaxation of a slab in our DFT code (108 atoms): 54 s on 16 vCPUs (AMD EPYC).", "r²SCAN+rVV10 single point of a slab in our DFT code (108 atoms): 339 s on 16 vCPUs (Intel Xeon)."]}